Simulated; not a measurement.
{"series": "Single impacts of O on amorphous SiO₂ with 1.4 free OH per nm², along the normal, aimed at point 1 of an evenly scattered sequence", "what_changes": "the impact's energy", "about": "These values are gathered from the members' own records, and the series may have further members that aren't given here. A pair of members is compared in the methods that have both. The methods disagree on it if two put it in opposite orders, each by more than any stated margin, and it's otherwise too close to tell if one is within that margin. Signs are counted likewise. A percentage is null where the mean size is within the margin. Agreement between methods doesn't show that they're right.", "quantities": [{"quantity": "the share of its energy that the projectile takes away, in %", "methods_and_checks": ["Each value is from one trajectory of a neutral atom into a slab at rest, by Born–Oppenheimer dynamics in VASP in the functional that is named. It hasn't been checked against measurements. The periodic cells are small, which can change what leaves and the damage. Such cells were tested against much larger ones with Ar, on a learned potential. Where either cell lost an atom off its top, both lost as many in about 70%. The counts of broken bonds differed by 28% of their mean. Bonds are judged by distance."], "members": [{"member": "5 eV", "note": "In r²SCAN: The O stays, and once relaxed lies 0.2 Å beneath the host's top, bonded to 1 Si and 1 O (1.49 to 1.67 Å). Nothing leaves within 238 fs. Once relaxed, atoms of the slab that have moved by over 1 Å: 1 H (it began 0.5 Å beneath the host's top). The furthest move is 1.51 Å. Bonds between its remaining atoms that are broken: 1 Si–O. New ones: none. Its own record lists a doubt.", "r²SCAN": 0.0}, {"member": "25 eV", "note": "In r²SCAN: The O hasn't left by the end, when it's 0.3 Å above the host's top, with 0.1 eV of kinetic energy. Knocked out through the back: O. The impact reaches the slab's back, so the slab wasn't relaxed. Its own record lists a doubt.", "r²SCAN": 0.0}]}, {"quantity": "the projectile's greatest depth beneath the host's highest atom, in Å", "methods_and_checks": ["Each value is from one trajectory of a neutral atom into a slab at rest, by Born–Oppenheimer dynamics in VASP in the functional that is named. It hasn't been checked against measurements."], "members": [{"member": "5 eV", "note": "Its own record lists a doubt.", "r²SCAN": 1.15}, {"member": "25 eV", "note": "Its own record lists a doubt.", "r²SCAN": 1.05}]}, {"quantity": "the greatest kinetic energy of any of the slab's atoms, in eV", "methods_and_checks": ["Each value is from one trajectory of a neutral atom into a slab at rest, by Born–Oppenheimer dynamics in VASP in the functional that is named. It hasn't been checked against measurements."], "members": [{"member": "5 eV", "note": "Its own record lists a doubt.", "r²SCAN": 3.27}, {"member": "25 eV", "note": "Its own record lists a doubt.", "r²SCAN": 18.91}]}, {"quantity": "the potential energy at the step with the greatest force on the projectile, in eV", "methods_and_checks": ["Single points in VASP on structures from one r²SCAN trajectory for each member, counted from the slab at rest and the projectile far away. All the methods share those structures, and what an impact leaves is partly chance, so their agreement doesn't make a jump between members a trend. No such energy has been checked against a measurement."], "members": [{"member": "5 eV", "note": "Its own record lists a doubt.", "r²SCAN": 1.83, "r²SCAN+rVV10": 1.77, "PBEsol": 1.0, "RPBE": 2.01}, {"member": "25 eV", "note": "Its own record lists a doubt.", "r²SCAN": 10.71, "r²SCAN+rVV10": 10.65, "PBEsol": 9.7, "RPBE": 10.96}], "agreement": {"margin": 0.2, "all methods": {"on_each_member's_sign": {"agree": 2, "disagree": 0}, "on_each_pair's_order": {"agree": 1, "disagree": 0}}, "r²SCAN+rVV10 against r²SCAN": {"on_each_member's_sign": {"agree": 2, "disagree": 0}, "on_each_pair's_order": {"agree": 1, "disagree": 0}, "mean_difference": -0.06, "mean_absolute_difference_as_percent_of_the_mean_size": 1.0, "mean_absolute_difference_in_changes_between_members_as_percent_of_their_mean_size": 0.0}, "PBEsol against r²SCAN": {"on_each_member's_sign": {"agree": 2, "disagree": 0}, "on_each_pair's_order": {"agree": 1, "disagree": 0}, "mean_difference": -0.92, "mean_absolute_difference_as_percent_of_the_mean_size": 14.7, "mean_absolute_difference_in_changes_between_members_as_percent_of_their_mean_size": 2.0}, "RPBE against r²SCAN": {"on_each_member's_sign": {"agree": 2, "disagree": 0}, "on_each_pair's_order": {"agree": 1, "disagree": 0}, "mean_difference": 0.215, "mean_absolute_difference_as_percent_of_the_mean_size": 3.4, "mean_absolute_difference_in_changes_between_members_as_percent_of_their_mean_size": 0.8}}}]}